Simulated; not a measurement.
{"property": "nucleation of a metal on a surface: a small cluster, flat against heaped", "metal": "Mg", "atoms": 4, "substrate": "monolayer 1T-PtSe₂", "series": ["Mg clusters on monolayer 1T-PtSe₂, by the number of atoms", "Clusters of 4 atoms on monolayer 1T-PtSe₂, by the metal", "Clusters of 4 Mg atoms, by the substrate"], "slab": "It's one free-standing layer. Its cell has 48 atoms.", "method": "Plane-wave PAW DFT, with a dipole correction, a 2×2 k-mesh and 0.03 eV of Gaussian smearing, from which the energies are extrapolated to none. r²SCAN+rVV10 (cutoff 570 eV) chose the structures. PBEsol (420 eV) and rev-vdW-DF2 (420 eV) relaxed those again wherever they give a value, with no wider search. Each of these has its own lattice constant. HSE06+D3(BJ) (420 eV) gives single points on r²SCAN+rVV10's structures. In the DFT code each final energy had a search for lower electronic states with collinear spins, which doesn't try every magnetic order. There is no spin–orbit, zero-point or thermal term, and no vibrations were calculated. The free atom is in each method's lowest state, which needn't be the real atom's.", "search": "The learned potentials PET-MAD-S v1.6.0 and PET-OMat-S v1.0.0 (with D3) and a third one relaxed 450 random, grown and altered starts, and any that split or came within 4.3 Å of its periodic image was dropped. r²SCAN+rVV10 at 450 eV on a 1×1 k-mesh shifted off Γ began to relax 22 of their low structures, and went on with 9, of which 4 had the full settings. A potential also chose some of the relaxations' steps, but every structure here ends on DFT's own forces (at most 0.06 eV/Å, or 0.08 in the other relaxed methods).", "definitions": "A cluster is heaped if an atom sits on top of others, or stands over 1.2 Å above one and clearly further from the slab, so an upright one counts. Any other is called flat, and can be tilted, puckered or even three-dimensional. Either may be a saddle. One under which a bond of the slab has parted counts apart, as reacted. Reactions, alloying and defects weren't searched for. But for their difference, the energies are of the lower of flat and heaped, and a positive binding is a gain.", "known_errors": "This method missed our own marks against measurements. In r²SCAN+rVV10, dimers' binding on metals had a median error of 47% (0.09 eV; always guessing the measured median gives 34%), too strong in 6 of 14, with the right sign in 10 of 11 changes over 0.1 eV. Lone atoms' binding, nearly all on metals, had a median error of 26% (0.53 eV; always guessing the measured median gives 15%), too strong in 21 of 26, with the right sign in 48 of 62 changes over 0.1 eV. Whether the flat cluster of six is the lower gave the observed wetting in 50 of 59 pairs, and wrongly said 'wets' in 9 and 'does not wet' in 0, while guessing that metals alone are wetted gets 50. No nitride, silica or passivated face was among these. A search of twice the effort from another seed, on 25 random pairs of this sort, ended over 0.1 eV lower for 8 of 129 structures and as much higher for 1 (by at most 1.2 eV, or 11% of that one's binding against free atoms). It found 6 forms that the first hadn't, and missed 3. With a denser mesh (and a metal one layer thicker) or a wider sheet, the binding per atom of 12 clusters of four against free atoms moved by at most 0.09 eV (2%). Heaped less flat moved by at most 0.11 eV (10% of its mean size), but for one case whose new search missed the lowest heap, by 2.0 eV.", "doubts": ["Some of these results are doubtful; see the notes after them."], "note": "Its flat form's atoms differ in height by 2.1 Å, so that form isn't a level layer.", "energies_eV": {"heaped less flat, for the whole cluster (positive if flat is lower)": {"r²SCAN+rVV10": 0.18, "PBEsol": 0.01, "rev-vdW-DF2": 0.01, "HSE06+D3(BJ)": 0.22}, "binding per atom, against lone adatoms": {"r²SCAN+rVV10": 0.22, "PBEsol": 0.14, "rev-vdW-DF2": 0.09, "HSE06+D3(BJ)": 0.29}, "binding of the last atom, against a lone adatom": {"r²SCAN+rVV10": 0.58, "PBEsol": 0.27, "rev-vdW-DF2": 0.24}, "energy per atom over the bulk metal": {"r²SCAN+rVV10": 0.61, "PBEsol": 0.62, "rev-vdW-DF2": 0.47}, "binding per atom, against free atoms": {"r²SCAN+rVV10": 1.21, "PBEsol": 1.1, "rev-vdW-DF2": 0.9, "HSE06+D3(BJ)": 1.2}, "binding against two clusters, of 2 and 2 atoms": {"r²SCAN+rVV10": 0.89, "PBEsol": 0.57, "rev-vdW-DF2": 0.46, "HSE06+D3(BJ)": 0.95}}, "agreement_on_the_sign": {"heaped less flat, for the whole cluster (positive if flat is lower)": "too close to tell, as a value is within 0.05 eV of zero", "binding per atom, against lone adatoms": "all 4 methods agree"}, "reacted_over_the_lowest_intact_in_r²SCAN+rVV10_eV": -4.15, "structures_in_r²SCAN+rVV10": {"surface_cell_ang": [[14.74, 0.0], [7.37, 12.76]], "flat": {"shape": "three-dimensional", "raised_atoms": 0, "distances_between_neighbours_ang": [2.95, 2.95, 3.07], "each_atom's_nearest_in_the_slab_ang": ["Se 2.63, Se 2.63, Se 2.73", "Se 2.85", "Se 2.58, Se 2.62, Se 2.62, Pt 2.70", "Se 2.63, Se 2.63, Se 2.73"], "heights_over_the_clean_slab's_highest_atom_but_H_ang": [1.79, 3.37, 1.29, 1.79], "largest_move_of_a_slab_atom_but_H_ang": 0.7, "bader_charge_e": 3.73, "atoms'_Hirshfeld_moments_muB": [0.1, 0.1, 0.3, 0.1], "moment_of_the_cell_muB": 1.0, "work_function_eV": 3.89, "binding_within_the_cluster_lifted_off_and_frozen_eV": 0.86, "binding_of_that_frozen_cluster_to_the_slab_eV": 3.97, "distance_to_its_periodic_image_ang": 10.2, "atoms_from_its_middle_ang": ["Mg -0.18 2.51 -0.27", "Mg 0.03 0.02 1.31", "Mg -1.94 -1.12 -0.77", "Mg 2.08 -1.41 -0.27"], "nearest_slab_atoms_ang": ["Se 0.20 0.12 -1.53", "Se -3.96 -0.16 -2.13", "Se -2.12 -3.34 -2.13", "Se 1.71 3.21 -1.96", "Se 3.63 -0.12 -1.96", "Se -2.06 3.14 -2.00", "Se 1.69 -3.35 -2.00", "Pt -2.12 -1.22 -3.47", "Pt -0.15 2.04 -3.26", "Pt 1.69 -1.15 -3.26"]}, "heaped": {"shape": "three-dimensional", "raised_atoms": 1, "distances_between_neighbours_ang": [2.96, 2.96, 2.96, 3.9, 3.9, 3.9], "each_atom's_nearest_in_the_slab_ang": ["Se 2.63, Se 2.70, Se 2.70", "Se 2.63, Se 2.69, Se 2.70", "Se 2.63, Se 2.69, Se 2.70", "Se 4.08"], "heights_over_the_clean_slab's_highest_atom_but_H_ang": [1.67, 1.67, 1.67, 3.59], "largest_move_of_a_slab_atom_but_H_ang": 0.18, "atoms'_Hirshfeld_moments_muB": [0.0, 0.0, 0.0, -0.1], "moment_of_the_cell_muB": 0.9, "work_function_eV": 3.84, "binding_within_the_cluster_lifted_off_and_frozen_eV": 1.08, "binding_of_that_frozen_cluster_to_the_slab_eV": 3.57, "distance_to_its_periodic_image_ang": 10.8, "atoms_from_its_middle_ang": ["Mg 1.95 1.13 -0.48", "Mg -1.95 1.13 -0.48", "Mg 0.00 -2.25 -0.48", "Mg 0.00 0.00 1.44"], "nearest_slab_atoms_ang": ["Se -3.69 2.13 -2.17", "Se 0.00 -4.26 -2.17", "Se 3.69 2.13 -2.18", "Se -1.90 -1.10 -1.99", "Se 0.00 2.20 -2.00", "Se 1.91 -1.10 -2.00", "Pt 1.84 1.06 -3.52", "Pt 0.00 -2.12 -3.52", "Pt -1.83 1.06 -3.52"]}, "reacted": {"shape": "three-dimensional", "distances_between_neighbours_ang": [2.96, 2.97, 3.6, 3.71, 3.71], "each_atom's_nearest_in_the_slab_ang": ["Se 2.48, Se 2.49, Se 2.57, Pt 2.81", "Pt 2.45, Pt 2.59, Pt 2.59, Se 2.59", "Se 2.45, Se 2.45, Pt 2.50, Se 2.67", "Se 2.48, Se 2.49, Se 2.58, Pt 2.80"], "heights_over_the_clean_slab's_highest_atom_but_H_ang": [1.69, -0.03, -0.27, 1.69], "slab_bonds_parted": {"Pt–Se": 5}, "largest_move_of_a_slab_atom_but_H_ang": 2.56, "bader_charge_e": 6.52, "atoms'_Hirshfeld_moments_muB": [0.0, 0.0, 0.0, 0.0], "moment_of_the_cell_muB": 0.0, "highest_filled_and_lowest_empty_level_on_the_mesh_from_the_vacuum_eV": [-4.5, -4.1], "distance_to_its_periodic_image_ang": 10.6, "atoms_from_its_middle_ang": ["Mg -1.29 1.66 0.92", "Mg -1.31 -0.75 -0.80", "Mg 1.80 1.04 -1.04", "Mg 0.79 -1.95 0.92"], "nearest_slab_atoms_ang": ["Se 2.79 -1.06 -0.27", "Se 0.48 2.95 -0.27", "Pt -3.03 -1.75 -2.23", "Se -1.13 -0.65 1.79", "Pt 2.85 1.64 -3.23", "Se -3.07 2.57 -0.70", "Se 0.69 -3.95 -0.70", "Pt -1.11 1.59 -1.88", "Pt 0.82 -1.76 -1.88", "Se 0.59 0.34 -3.32", "Se 4.24 2.45 -1.36", "Se -1.00 -2.67 -3.30", "Se -2.81 0.47 -3.30"]}}, "states_in_HSE06+D3(BJ)": {"flat": {"moment_of_the_cell_muB": 1.0, "work_function_eV": 3.79}, "heaped": {"moment_of_the_cell_muB": 1.0, "work_function_eV": 3.68}, "clean slab": {"band_edges_from_the_vacuum_on_a_3x3_mesh_through_Gamma_eV": [-6.08, -4.12]}, "D3's_part_of_heaped_less_flat_which_can_jump_with_coordination_eV": 0.01}, "lone_adatom": {"binding_against_the_free_atom_eV": {"r²SCAN+rVV10": 0.99, "PBEsol": 0.96, "rev-vdW-DF2": 0.81, "HSE06+D3(BJ)": 0.91}, "in_r²SCAN+rVV10": {"each_atom's_nearest_in_the_slab_ang": ["Se 2.60, Se 2.60, Se 2.60"], "heights_over_the_clean_slab's_highest_atom_but_H_ang": [1.56], "largest_move_of_a_slab_atom_but_H_ang": 0.15, "bader_charge_e": 1.26, "atoms'_Hirshfeld_moments_muB": [0.0], "moment_of_the_cell_muB": 0.0, "highest_filled_and_lowest_empty_level_on_the_mesh_from_the_vacuum_eV": [-4.33, -3.99]}}, "free_atom's_unpaired_electrons": {"r²SCAN+rVV10": 0.0, "PBEsol": 0.0, "rev-vdW-DF2": 0.0, "HSE06+D3(BJ)": 0.0}, "bulk_metal_cohesive_energy_eV": {"r²SCAN+rVV10": 1.82, "PBEsol": 1.72, "rev-vdW-DF2": 1.37}, "clean_slab_in_r²SCAN+rVV10": {"band_edges_from_the_vacuum_on_a_3x3_mesh_through_Gamma_eV": [-5.95, -4.36]}, "other_runs": "Those of the lone adatom, the clean slab and the other references are in this pair's record of two atoms, and each smaller cluster's in its own.", "notes_on_the_results": {"doubts": ["With 3 and 4 Mg a reacted structure lies lower in r²SCAN+rVV10, so the intact ones that the energies use are only metastable.", "The program questioned the state or energy of the flat cluster in HSE06+D3(BJ) (excitonic_instability) and the heaped cluster in HSE06+D3(BJ) (excitonic_instability)."]}, "run_times": ["relaxations with a learned potential, and not DFT, 5 runs (52 atoms): 1 to 13 s each on one shared H100.", "search for a cluster's structures on the learned potential PET-MAD-S v1.6.0 (52 atoms): 179 s on 8 vCPUs (Intel Xeon).", "search for a cluster's structures on the learned potential PET-OMat-S v1.0.0 (52 atoms): 260 s on 8 vCPUs (AMD EPYC).", "r²SCAN+rVV10 points of a first look at a cluster, in the DFT code, 9 runs (52 atoms): 12 to 14 s each on one H100.", "r²SCAN+rVV10 points of a first look at a cluster (first steps chosen on PET-MAD-S v1.6.0, corrected to them), in the DFT code, 4 runs (52 atoms): 19 to 33 s each on one H100.", "r²SCAN+rVV10 points of a first look at a cluster (first steps chosen on PET-OMat-S v1.0.0, corrected to them), in the DFT code, 9 runs (52 atoms): 18 to 31 s each on one H100.", "r²SCAN+rVV10 points that relax a cluster (first steps chosen on PET-MAD-S v1.6.0, corrected to them), in the DFT code, 2 runs (52 atoms): 24 to 25 s each on one H100.", "r²SCAN+rVV10 points that relax a cluster, in the DFT code, 5 runs (52 atoms): 12 to 18 s each on one H100.", "r²SCAN+rVV10 points that relax a cluster (first steps chosen on PET-OMat-S v1.0.0, corrected to them), in the DFT code, 2 runs (52 atoms): 14 to 90 s each on one H100.", "r²SCAN+rVV10 points that relax a cluster, with the search for lower states (first steps chosen on PET-MAD-S v1.6.0, corrected to them), in the DFT code (52 atoms): 69 s on one H100.", "r²SCAN+rVV10 points that relax a cluster, with the search for lower states, in the DFT code, 2 runs (52 atoms): 35 to 52 s each on one H100.", "r²SCAN+rVV10 points that relax a cluster, with the search for lower states (first steps chosen on PET-OMat-S v1.0.0, corrected to them), in the DFT code (52 atoms): 48 s on one H100.", "PBEsol points that relax a cluster, with the search for lower states, in the DFT code (52 atoms): 35 s on one H100.", "rev-vdW-DF2 points that relax a cluster, with the search for lower states, in the DFT code (52 atoms): 40 s on one H100.", "HSE06+D3(BJ) single point of a cluster on its slab, with the search for lower states, in the DFT code, 2 runs (52 atoms): 60 to 65 s each on one H100.", "r²SCAN+rVV10 single points of a cluster lifted off its slab, with the search for lower states, in the DFT code, 2 runs (4 atoms): 11 to 15 s each on one H100.", "PBEsol points that relax a cluster, with the search for lower states (first steps chosen on PET-OMat-S v1.0.0, corrected to them), in the DFT code (52 atoms): 30 s on one H100.", "rev-vdW-DF2 points that relax a cluster, with the search for lower states (first steps chosen on PET-OMat-S v1.0.0, corrected to them), in the DFT code (52 atoms): 28 s on one H100."]}